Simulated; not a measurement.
{"formula": "PuMg2H7", "space_group": "P4_12_12", "property": "magnetic ordering temperature, exchange couplings and magnons", "method": {"name": "r²SCAN fit to collinear orders' energies, with a classical Monte Carlo", "program": "The DFT code and UppASD 6.0.2", "known_error": "Our tests had too few crystals with such spins to give its error."}, "notes": ["The couplings are from the energies of collinear orders, with the relaxed crystal held. 15 runs were made, in cells of up to 80 atoms. The k-meshes have 32 to 64 points.", "The Curie–Weiss temperature is much rougher than an ordering temperature, and can have the wrong sign where couplings compete.", "With the same couplings, quantum spins S would have mean-field and Curie–Weiss temperatures (S + 1)/S times as large as these classical ones.", "The remaining notes are on the crystal's structure and ground state.", "A partly filled 5f shell has several states in r²SCAN, and a calculation can end in one that is up to 0.1 eV per atom above the lowest, with another gap and another ranking of the magnetic orders.", "r²SCAN puts the filled 5f levels of plutonium too high and the empty ones too low, so the real gap may be much wider than r²SCAN's.", "With spin–orbit coupling a gap in r²SCAN is usually too narrow, so it needn't be nearer the real one than the gap without.", "r²SCAN can choose the wrong magnetic order, or give one to a crystal that really has none."], "caution": "The crystal's structure or ground state is in some doubt; see the notes after the results.", "values": {"curie_temperature_K": null}, "structure": {"cell": {"a": 6.183, "c": 9.191}, "sites": [["Pu", "4a", 0.2345, 0.2345, 0], ["Mg", "8b", 0.03, 0.7402, 0.8998], ["H", "4a", 0.7475, 0.7475, 0], ["H", "8b", 0.0257, 0.9559, 0.3776], ["H", "8b", 0.0643, 0.4219, 0.8249], ["H", "8b", 0.161, 0.6896, 0.4987]], "relaxed_in": "r²SCAN", "starting_structure": "a guess, made by putting other elements into another crystal's structure, and relaxing or resizing it with learned potentials"}, "ground_state": {"method": "r²SCAN", "program": "dft", "energy_above_hull_meV_per_atom": 13, "magnetic_order": "ferromagnetic"}, "notes_on_the_results": {"notes": ["Because of the f moments of Pu, none of the figures below is given as a value.", "They are fitted to E = −Σ J e·e over pairs of unit vectors, so a positive J favours parallel spins. There are 7 couplings, out to 7.6 Å, which take in those of longer bonds. Of the couplings, 1 is too small to tell from none, and taken as none. The fit has no separate term for one bond within that reach, at 7.45 Å, so its coupling is either missing or taken in by others. The fit misses the energies by 0.51 meV per spin, where those energies span 48 meV per spin. So large a misfit could hide weak couplings that matter, so the results are rough. The spins are Pu 5.0 μB, by the orders' net moments. Spin–orbit coupling is left out, and the functional describes the f moments of Pu badly, so what follows may be far from the truth.", "The chief couplings in meV, each with the first atom's number of such neighbours: Pu–Pu +10.6 (4 at 3.86 Å), −0.6 (2 at 6.16 Å), −0.37 (4 at 6.18 Å), −0.32 (4 at 6.35 Å), −1.3 (2 at 6.53 Å), +1.3 (4 at 7.12 Å).", "All of one atom's couplings add up to: Pu +40.9 meV.", "In the model this order is stable against every small turn, so no spiral, canting or other order lies lower.", "In a classical Monte Carlo (UppASD) it orders at 99 K, against 158 K in mean field. The Curie–Weiss temperature is +158 K for these classical spins.", "Magnons, by UppASD's linear spin-wave theory without anisotropy: their band is 38 meV wide, and the stiffness D of ħω = Dq² is 39 meV Å², the geometric mean of three principal values that run from 28 to 45. That is an exchange stiffness A of 0.89 pJ/m.", "The remaining notes are on the crystal's structure and ground state.", "The ground state's moments on plutonium are the spins alone, without the orbital moments that spin–orbit coupling brings. The real moments on plutonium, and their order, may be quite different, or they may vanish."]}, "run_times": {"this_property": ["r²SCAN single point, 15 runs (spin-polarised): from 44 s (40 atoms, 64 k-points) to 6.0 min (80 atoms, 32 k-points) on 16 vCPUs, summing to 37 min.", "UppASD, classical Heisenberg Monte Carlo temperature scan with the model's ground state and spin waves (4 spins and 40 couplings per cell, supercells of some thousands of spins): 21 s on 16 vCPUs (AMD EPYC).", "Together these used 10 vCPU-hours."]}}